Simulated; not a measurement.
{"series": "Diffusion of Zn along interfaces of Rh (fcc)", "what_changes": "the liner or cap", "about": "These values are gathered from the members' own records, and the series may have further members that aren't given here. A pair of members is compared in the methods that have both. The methods disagree on it if two put it in opposite orders, each by more than any stated margin, and it's otherwise too close to tell if one is within that margin. Signs are counted likewise. A percentage is null where the mean size is within the margin. Agreement between methods doesn't show that they're right.", "quantities": [{"quantity": "activation energy in the easiest direction, in eV", "methods_and_checks": ["r²SCAN forms and saddles in the DFT code, from a learned potential's search, with the other methods as single points on those structures, scaled to their own lattices. They're at 0 K, with one defect in a small periodic cell. Each activation energy counts from the lowest state in its own cell, so an interface that binds the mover can have a higher one than the crystal and still carry more. H, B, C, N and O were made to travel only as interstitials. Guests weren't tried inside the liner or cap. This sort missed its lab check, of activation energies along wires' interfaces. Differences between liners or caps were off by 0.39 eV, or 128% of their measured size. Real liners and caps are often amorphous, and ours are crystals."], "members": [{"member": "coincidence interface of Rh(111) with N-terminated TiN(111)", "r²SCAN": 2.02, "PBEsol": 2.66, "RPBE": 1.73}, {"member": "coincidence interface of Rh(111) with O-terminated α-quartz SiO2(0001)", "r²SCAN": 1.5, "PBEsol": 1.88, "RPBE": 1.88}, {"member": "coincidence interface of Rh(111) with Si-terminated 3C-SiC(111)", "r²SCAN": 3.02, "PBEsol": 3.33, "RPBE": 2.85}, {"member": "coincidence interface of Rh(111) with Ta-terminated WC-type TaN(0001)", "r²SCAN": 3.0, "PBEsol": 3.26, "RPBE": 2.82}, {"member": "coincidence interface of Rh(111) with Ti-terminated TiN(111)", "note": "For Zn in place of Rh, with one Rh vacancy, at the interface: the host can rebuild around it into a structure that is 0.73 eV lower in r²SCAN, at the relaxations' settings. That was set aside, so its forms here are only metastable, and a route through rebuilt ones might have a lower top.", "r²SCAN": 3.18, "PBEsol": 3.43, "RPBE": 2.96}, {"member": "coincidence interface of Rh(111) with β-Si3N4(0001)", "r²SCAN": 2.83, "PBEsol": 2.98, "RPBE": 2.63}], "agreement": {"margin": 0.05, "all methods": {"on_each_member's_sign": {"agree": 6, "disagree": 0}, "on_each_pair's_order": {"agree": 13, "disagree": 1, "too_close_to_tell": 1}}, "PBEsol against r²SCAN": {"on_each_member's_sign": {"agree": 6, "disagree": 0}, "on_each_pair's_order": {"agree": 14, "disagree": 0, "too_close_to_tell": 1}, "mean_difference": 0.332, "mean_absolute_difference_as_percent_of_the_mean_size": 12.8, "mean_absolute_difference_in_changes_between_members_as_percent_of_their_mean_size": 25.0}, "RPBE against r²SCAN": {"on_each_member's_sign": {"agree": 6, "disagree": 0}, "on_each_pair's_order": {"agree": 13, "disagree": 1, "too_close_to_tell": 1}, "mean_difference": -0.113, "mean_absolute_difference_as_percent_of_the_mean_size": 9.3, "mean_absolute_difference_in_changes_between_members_as_percent_of_their_mean_size": 30.4}}}, {"quantity": "segregation energy of the lowest state, in eV (negative where it's bound)", "methods_and_checks": ["r²SCAN forms and saddles in the DFT code, from a learned potential's search, with the other methods as single points on those structures, scaled to their own lattices. They're at 0 K, with one defect in a small periodic cell. Each activation energy counts from the lowest state in its own cell, so an interface that binds the mover can have a higher one than the crystal and still carry more. H, B, C, N and O were made to travel only as interstitials. Guests weren't tried inside the liner or cap. This sort missed its lab check, of activation energies along wires' interfaces. Differences between liners or caps were off by 0.39 eV, or 128% of their measured size. Real liners and caps are often amorphous, and ours are crystals."], "members": [{"member": "coincidence interface of Rh(111) with N-terminated TiN(111)", "r²SCAN": -0.37, "PBEsol": -0.38, "RPBE": -0.37}, {"member": "coincidence interface of Rh(111) with O-terminated α-quartz SiO2(0001)", "r²SCAN": -0.84, "PBEsol": -0.96, "RPBE": -1.06}, {"member": "coincidence interface of Rh(111) with Si-terminated 3C-SiC(111)", "r²SCAN": -0.17, "PBEsol": -0.13, "RPBE": -0.15}, {"member": "coincidence interface of Rh(111) with Ta-terminated WC-type TaN(0001)", "r²SCAN": -0.15, "PBEsol": -0.17, "RPBE": -0.16}, {"member": "coincidence interface of Rh(111) with Ti-terminated TiN(111)", "note": "For Zn in place of Rh, with one Rh vacancy, at the interface: the host can rebuild around it into a structure that is 0.73 eV lower in r²SCAN, at the relaxations' settings. That was set aside, so its forms here are only metastable, and a route through rebuilt ones might have a lower top.", "r²SCAN": -0.15, "PBEsol": -0.16, "RPBE": -0.15}, {"member": "coincidence interface of Rh(111) with β-Si3N4(0001)", "r²SCAN": -0.54, "PBEsol": -0.64, "RPBE": -0.53}], "agreement": {"margin": 0.05, "all methods": {"on_each_member's_sign": {"agree": 6, "disagree": 0}, "on_each_pair's_order": {"agree": 12, "disagree": 0, "too_close_to_tell": 3}}, "PBEsol against r²SCAN": {"on_each_member's_sign": {"agree": 6, "disagree": 0}, "on_each_pair's_order": {"agree": 12, "disagree": 0, "too_close_to_tell": 3}, "mean_difference": -0.0367, "mean_absolute_difference_as_percent_of_the_mean_size": 13.5, "mean_absolute_difference_in_changes_between_members_as_percent_of_their_mean_size": 22.4}, "RPBE against r²SCAN": {"on_each_member's_sign": {"agree": 6, "disagree": 0}, "on_each_pair's_order": {"agree": 12, "disagree": 0, "too_close_to_tell": 3}, "mean_difference": -0.0333, "mean_absolute_difference_as_percent_of_the_mean_size": 11.7, "mean_absolute_difference_in_changes_between_members_as_percent_of_their_mean_size": 26.1}}}, {"quantity": "activation energy in the easiest direction less the perfect crystal's, in eV", "methods_and_checks": ["r²SCAN forms and saddles in the DFT code, from a learned potential's search, with the other methods as single points on those structures, scaled to their own lattices. They're at 0 K, with one defect in a small periodic cell. Each activation energy counts from the lowest state in its own cell, so an interface that binds the mover can have a higher one than the crystal and still carry more. H, B, C, N and O were made to travel only as interstitials. Guests weren't tried inside the liner or cap. This sort missed its lab check, of activation energies along wires' interfaces. Differences between liners or caps were off by 0.39 eV, or 128% of their measured size. Real liners and caps are often amorphous, and ours are crystals."], "members": [{"member": "coincidence interface of Rh(111) with N-terminated TiN(111)", "r²SCAN": -1.46, "PBEsol": -1.16, "RPBE": -1.51}, {"member": "coincidence interface of Rh(111) with O-terminated α-quartz SiO2(0001)", "r²SCAN": -1.98, "PBEsol": -1.94, "RPBE": -1.36}, {"member": "coincidence interface of Rh(111) with Si-terminated 3C-SiC(111)", "r²SCAN": -0.46, "PBEsol": -0.49, "RPBE": -0.4}, {"member": "coincidence interface of Rh(111) with Ta-terminated WC-type TaN(0001)", "r²SCAN": -0.48, "PBEsol": -0.55, "RPBE": -0.43}, {"member": "coincidence interface of Rh(111) with Ti-terminated TiN(111)", "note": "For Zn in place of Rh, with one Rh vacancy, at the interface: the host can rebuild around it into a structure that is 0.73 eV lower in r²SCAN, at the relaxations' settings. That was set aside, so its forms here are only metastable, and a route through rebuilt ones might have a lower top.", "r²SCAN": -0.3, "PBEsol": -0.39, "RPBE": -0.28}, {"member": "coincidence interface of Rh(111) with β-Si3N4(0001)", "r²SCAN": -0.65, "PBEsol": -0.84, "RPBE": -0.61}], "agreement": {"margin": 0.05, "all methods": {"on_each_member's_sign": {"agree": 6, "disagree": 0}, "on_each_pair's_order": {"agree": 13, "disagree": 1, "too_close_to_tell": 1}}, "PBEsol against r²SCAN": {"on_each_member's_sign": {"agree": 6, "disagree": 0}, "on_each_pair's_order": {"agree": 14, "disagree": 0, "too_close_to_tell": 1}, "mean_difference": -0.00667, "mean_absolute_difference_as_percent_of_the_mean_size": 13.5, "mean_absolute_difference_in_changes_between_members_as_percent_of_their_mean_size": 24.9}, "RPBE against r²SCAN": {"on_each_member's_sign": {"agree": 6, "disagree": 0}, "on_each_pair's_order": {"agree": 13, "disagree": 1, "too_close_to_tell": 1}, "mean_difference": 0.123, "mean_absolute_difference_as_percent_of_the_mean_size": 15.8, "mean_absolute_difference_in_changes_between_members_as_percent_of_their_mean_size": 30.1}}}, {"quantity": "activation energy of that mover's dilute flux in the easiest direction less the perfect crystal's, in eV (with the segregation energy counted)", "methods_and_checks": ["r²SCAN forms and saddles in the DFT code, from a learned potential's search, with the other methods as single points on those structures, scaled to their own lattices. They're at 0 K, with one defect in a small periodic cell. Each activation energy counts from the lowest state in its own cell, so an interface that binds the mover can have a higher one than the crystal and still carry more. H, B, C, N and O were made to travel only as interstitials. Guests weren't tried inside the liner or cap. This sort missed its lab check, of activation energies along wires' interfaces. Differences between liners or caps were off by 0.39 eV, or 128% of their measured size. Real liners and caps are often amorphous, and ours are crystals."], "members": [{"member": "coincidence interface of Rh(111) with N-terminated TiN(111)", "r²SCAN": -1.84, "PBEsol": -1.53, "RPBE": -1.88}, {"member": "coincidence interface of Rh(111) with O-terminated α-quartz SiO2(0001)", "r²SCAN": -2.81, "PBEsol": -2.9, "RPBE": -2.42}, {"member": "coincidence interface of Rh(111) with Si-terminated 3C-SiC(111)", "r²SCAN": -0.62, "PBEsol": -0.61, "RPBE": -0.55}, {"member": "coincidence interface of Rh(111) with Ta-terminated WC-type TaN(0001)", "r²SCAN": -0.63, "PBEsol": -0.72, "RPBE": -0.59}, {"member": "coincidence interface of Rh(111) with Ti-terminated TiN(111)", "note": "For Zn in place of Rh, with one Rh vacancy, at the interface: the host can rebuild around it into a structure that is 0.73 eV lower in r²SCAN, at the relaxations' settings. That was set aside, so its forms here are only metastable, and a route through rebuilt ones might have a lower top.", "r²SCAN": -0.44, "PBEsol": -0.54, "RPBE": -0.43}, {"member": "coincidence interface of Rh(111) with β-Si3N4(0001)", "r²SCAN": -1.19, "PBEsol": -1.48, "RPBE": -1.15}], "agreement": {"margin": 0.05, "all methods": {"on_each_member's_sign": {"agree": 6, "disagree": 0}, "on_each_pair's_order": {"agree": 13, "disagree": 0, "too_close_to_tell": 2}}, "PBEsol against r²SCAN": {"on_each_member's_sign": {"agree": 6, "disagree": 0}, "on_each_pair's_order": {"agree": 13, "disagree": 0, "too_close_to_tell": 2}, "mean_difference": -0.0417, "mean_absolute_difference_as_percent_of_the_mean_size": 11.8, "mean_absolute_difference_in_changes_between_members_as_percent_of_their_mean_size": 20.7}, "RPBE against r²SCAN": {"on_each_member's_sign": {"agree": 6, "disagree": 0}, "on_each_pair's_order": {"agree": 14, "disagree": 0, "too_close_to_tell": 1}, "mean_difference": 0.085, "mean_absolute_difference_as_percent_of_the_mean_size": 7.8, "mean_absolute_difference_in_changes_between_members_as_percent_of_their_mean_size": 14.5}}}]}